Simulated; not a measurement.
{"formula": "GdYO3", "space_group": "Pnma", "property": "lattice thermal conductivity", "of": {"temperature_K": 300}, "method": {"name": "harmonic phonons by finite displacements in r²SCAN", "program": "Our DFT code for the forces and phonopy 4.13 for the interpolation, with our own scripts for the force constants and sums", "known_error": "In our tests of r²SCAN, 11 of 136 crystals with a measured structure had an imaginary mode, and in 7 crystals whose lowest mode was at 20i to 73i cm⁻¹, VASP's lay within 9 cm⁻¹ of it."}, "notes": ["Wavevectors q are in the reciprocal axes of the conventional cell.", "The remaining notes are on the crystal's structure and ground state.", "The gap in r²SCAN is typically 20 to 30% too narrow, by our tests.", "r²SCAN can choose the wrong magnetic order, or give one to a crystal that really has none."], "caution": "Some of these results are doubtful; see the notes after them.", "values": {"conductivity_W_per_m_K": null}, "structure": {"cell": {"a": 5.955, "b": 8.471, "c": 5.694}, "sites": [["Gd", "4c", 0.0531, 0.25, 0.4785], ["Y", "4a", 0, 0, 0], ["O", "4c", 0.4221, 0.25, 0.6492], ["O", "8d", 0.1911, 0.5802, 0.688]], "relaxed_in": "r²SCAN", "starting_structure": "a guess, made by putting other elements into another crystal's structure, and relaxing or resizing it with learned potentials"}, "ground_state": {"method": "r²SCAN", "program": "our DFT code", "energy_above_hull_meV_per_atom": 76, "magnetic_order": "antiferromagnetic"}, "notes_on_the_results": {"notes": ["No conductivity was calculated, since the Boltzmann equation needs every phonon to be real.", "There are imaginary modes at 3 of the 8 wavevectors that were calculated. The lowest calculated mode is 54i cm⁻¹ at q = (1/2, 0, 1/2). It has 59% of its kinetic energy on Gd and 33% on O, and moves the atoms mostly along b. O moves furthest. So the crystal would distort at 0 K, unless zero-point motion prevents it. Heat can make such a structure stable, which harmonic phonons can't show.", "The remaining notes are on the crystal's structure and ground state.", "Another structure of this formula, one built by analogy with a form of GdErO₃, in space group C2, lies 73 meV per atom below the crystal."]}, "run_times": {"this_property": ["Our DFT code, r²SCAN single point (20 atoms, 32 k-points, spin-polarised): 40 s on 4 vCPUs (AMD EPYC).", "Our DFT code, r²SCAN single point, 80 runs (spin-polarised): from 11 s (20 atoms, 32 k-points) to 44 s (40 atoms, 16 k-points) on 16 vCPUs (AMD EPYC), summing to 40 min.", "Our DFT code, PBEsol single point (20 atoms, 36 k-points, spin-polarised): 22 s on 4 vCPUs (AMD EPYC).", "Our DFT code, PBEsol single point (20 atoms, 150 k-points, spin-polarised): 20 s on 16 vCPUs (AMD EPYC).", "Our DFT code, PBEsol relaxation (20 atoms, 36 k-points, spin-polarised, 6 steps): 16 s on 16 vCPUs (AMD EPYC).", "Our DFT code, PBEsol single point with band energies, 2 runs (20 atoms, 150 k-points, spin-polarised): 25 s (bands at 26 k-points) and 38 s (bands at 72 k-points) on 16 vCPUs (AMD EPYC).", "Our DFT code, PBEsol DFPT permittivity and Born charges with their ground state (20 atoms, 36 k-points, further k-points of its own for the field's response, spin-polarised): 43 s on 16 vCPUs (AMD EPYC).", "phonopy, phonon spectrum and thermal properties from given force constants (20 atoms): 4 s on 4 vCPUs (AMD EPYC).", "phonopy, phonon density of states from given force constants (20 atoms): 2 s on 4 vCPUs (AMD EPYC).", "Together these used 11 vCPU-hours."]}}